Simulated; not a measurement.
{"series": "B at the grain boundaries of Mo (bcc)", "what_changes": "the boundary", "about": "These values are gathered from the members' own records, and the series may have further members that aren't given here. A pair of members is compared in the methods that have both. The methods disagree on it if two put it in opposite orders, each by more than any stated margin, and it's otherwise too close to tell if one is within that margin. Signs are counted likewise. A percentage is null where the mean size is within the margin. Agreement between methods doesn't show that they're right.", "quantities": [{"quantity": "segregation energy, in eV: the guest's lowest form at the boundary less its lowest in the bulk, so negative where it's bound", "methods_and_checks": ["r²SCAN relaxations, from a learned potential's search, with the other methods as single points on those structures, scaled to their own lattices. They're at 0 K, with one guest in a small periodic cell. In our tests on 14 cases in metals, twice the area moved the lowest segregation energy by 0.04 eV on average (6% of the mean size, and at most 0.20 eV), and the change in the work of separation by 0.05 eV on average (5% of the mean size, and at most 0.39 eV). Harder searches on other potentials found a form over 0.05 eV lower, in the bulk or at the boundary, in none of 40 random cases, and on the faces in 1 of 40. This sort missed its lab check, of segregation energies in metals. Differences between guests' enthalpies in one metal were off by 0.43 eV, or 139% of their measured size. The median of three of our higher-energy boundaries stood for a polycrystal. Ours is the lowest site's energy at 0 K, while a measurement is made hot, and averages over many sites."], "members": [{"member": "Σ3 (112)[1-10] symmetric tilt boundary", "r²SCAN": -1.32, "PBEsol": -1.29, "RPBE": -1.22}, {"member": "Σ3 (110) twist boundary", "r²SCAN": -1.27, "PBEsol": -1.24, "RPBE": -1.17}, {"member": "Σ5 (310)[001] symmetric tilt boundary", "r²SCAN": -3.37, "PBEsol": -3.42, "RPBE": -3.13}, {"member": "Σ13 (431)[-111] symmetric tilt boundary", "r²SCAN": -2.6, "PBEsol": -2.59, "RPBE": -2.35}, {"member": "Σ11 (332)[1-10] symmetric tilt boundary", "r²SCAN": -2.35, "PBEsol": -2.3, "RPBE": -2.07}, {"member": "Σ13 (510)[001] symmetric tilt boundary", "r²SCAN": -3.96, "PBEsol": -3.95, "RPBE": -3.63}, {"member": "Σ7 (321)[-111] symmetric tilt boundary", "r²SCAN": -2.86, "PBEsol": -2.86, "RPBE": -2.6}, {"member": "Σ3 (111)[1-10] symmetric tilt boundary", "r²SCAN": -2.84, "PBEsol": -2.78, "RPBE": -2.51}, {"member": "Σ11 (113)[1-10] symmetric tilt boundary", "r²SCAN": -3.75, "PBEsol": -3.74, "RPBE": -3.46}, {"member": "Σ17 (530)[001] symmetric tilt boundary", "r²SCAN": -3.23, "PBEsol": -3.19, "RPBE": -2.95}, {"member": "Σ9 (114)[1-10] symmetric tilt boundary", "r²SCAN": -3.45, "PBEsol": -3.46, "RPBE": -3.19}, {"member": "Σ19 (116)[1-10] symmetric tilt boundary", "r²SCAN": -3.41, "PBEsol": -3.4, "RPBE": -3.1}, {"member": "Σ5 (210)[001] symmetric tilt boundary", "r²SCAN": -3.21, "PBEsol": -3.24, "RPBE": -3.0}, {"member": "Σ9 (221)[1-10] symmetric tilt boundary", "r²SCAN": -2.95, "PBEsol": -2.9, "RPBE": -2.6}, {"member": "Σ5 (001) twist boundary", "r²SCAN": -3.45, "PBEsol": -3.36, "RPBE": -3.17}], "agreement": {"margin": 0.05, "all methods": {"on_each_member's_sign": {"agree": 15, "disagree": 0}, "on_each_pair's_order": {"agree": 95, "disagree": 1, "too_close_to_tell": 9}}, "PBEsol against r²SCAN": {"on_each_member's_sign": {"agree": 15, "disagree": 0}, "on_each_pair's_order": {"agree": 95, "disagree": 1, "too_close_to_tell": 9}, "mean_difference": 0.02, "mean_absolute_difference_as_percent_of_the_mean_size": 1.1, "mean_absolute_difference_in_changes_between_members_as_percent_of_their_mean_size": 4.8}, "RPBE against r²SCAN": {"on_each_member's_sign": {"agree": 15, "disagree": 0}, "on_each_pair's_order": {"agree": 96, "disagree": 0, "too_close_to_tell": 9}, "mean_difference": 0.258, "mean_absolute_difference_as_percent_of_the_mean_size": 8.8, "mean_absolute_difference_in_changes_between_members_as_percent_of_their_mean_size": 9.2}}}, {"quantity": "change in the ideal work of separation, in eV for each guest, when the boundary is parted into two free faces, with the guest in its lowest form on or just under either face", "methods_and_checks": ["r²SCAN relaxations, from a learned potential's search, with the other methods as single points on those structures, scaled to their own lattices. They're at 0 K, with one guest in a small periodic cell. In our tests on 14 cases in metals, twice the area moved the lowest segregation energy by 0.04 eV on average (6% of the mean size, and at most 0.20 eV), and the change in the work of separation by 0.05 eV on average (5% of the mean size, and at most 0.39 eV). Harder searches on other potentials found a form over 0.05 eV lower, in the bulk or at the boundary, in none of 40 random cases, and on the faces in 1 of 40. This sort passed its lab check, of the sign of a guest's effect on cohesion in metals. Most of those measurements are loose, and the size of the change is unchecked."], "members": [{"member": "Σ3 (112)[1-10] symmetric tilt boundary", "r²SCAN": -0.96, "PBEsol": -0.92, "RPBE": -0.8}, {"member": "Σ3 (110) twist boundary", "r²SCAN": -0.45, "PBEsol": -0.37, "RPBE": -0.32}, {"member": "Σ5 (310)[001] symmetric tilt boundary", "r²SCAN": 0.4, "PBEsol": 0.54, "RPBE": 0.46}, {"member": "Σ13 (431)[-111] symmetric tilt boundary", "r²SCAN": 0.32, "PBEsol": 0.37, "RPBE": 0.34}, {"member": "Σ11 (332)[1-10] symmetric tilt boundary", "r²SCAN": 0.31, "PBEsol": 0.28, "RPBE": 0.31}, {"member": "Σ13 (510)[001] symmetric tilt boundary", "r²SCAN": 0.8, "PBEsol": 0.9, "RPBE": 0.81}, {"member": "Σ7 (321)[-111] symmetric tilt boundary", "r²SCAN": 0.6, "PBEsol": 0.65, "RPBE": 0.6}, {"member": "Σ3 (111)[1-10] symmetric tilt boundary", "r²SCAN": 0.92, "PBEsol": 0.88, "RPBE": 0.85}, {"member": "Σ11 (113)[1-10] symmetric tilt boundary", "r²SCAN": 0.8, "PBEsol": 0.89, "RPBE": 0.84}, {"member": "Σ17 (530)[001] symmetric tilt boundary", "r²SCAN": 0.17, "PBEsol": 0.23, "RPBE": 0.21}, {"member": "Σ9 (114)[1-10] symmetric tilt boundary", "r²SCAN": 0.45, "PBEsol": 0.55, "RPBE": 0.51}, {"member": "Σ19 (116)[1-10] symmetric tilt boundary", "r²SCAN": 0.33, "PBEsol": 0.4, "RPBE": 0.35}, {"member": "Σ5 (210)[001] symmetric tilt boundary", "r²SCAN": 0.21, "PBEsol": 0.32, "RPBE": 0.31}, {"member": "Σ9 (221)[1-10] symmetric tilt boundary", "r²SCAN": 0.67, "PBEsol": 0.66, "RPBE": 0.57}, {"member": "Σ5 (001) twist boundary", "note": "The host's moves on the faces count from a stored cell, which moves by up to 0.5 Å with no guest.", "r²SCAN": 0.35, "PBEsol": 0.36, "RPBE": 0.41}], "agreement": {"margin": 0.05, "all methods": {"on_each_member's_sign": {"agree": 15, "disagree": 0}, "on_each_pair's_order": {"agree": 87, "disagree": 0, "too_close_to_tell": 18}}, "PBEsol against r²SCAN": {"on_each_member's_sign": {"agree": 15, "disagree": 0}, "on_each_pair's_order": {"agree": 88, "disagree": 0, "too_close_to_tell": 17}, "mean_difference": 0.0547, "mean_absolute_difference_as_percent_of_the_mean_size": 12.7, "mean_absolute_difference_in_changes_between_members_as_percent_of_their_mean_size": 12.1}, "RPBE against r²SCAN": {"on_each_member's_sign": {"agree": 15, "disagree": 0}, "on_each_pair's_order": {"agree": 89, "disagree": 0, "too_close_to_tell": 16}, "mean_difference": 0.0353, "mean_absolute_difference_as_percent_of_the_mean_size": 11.2, "mean_absolute_difference_in_changes_between_members_as_percent_of_their_mean_size": 14.9}}}]}